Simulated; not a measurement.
{"material": "Im-3m Na(110) on R3m InGaZnO₄(11-20)", "family": "metals on semiconductors and insulators", "design": {"substrate": "InGaZnO4", "film": "Na", "fit": 1}, "method": "One abrupt interface between two stoichiometric slabs in vacuum, at 0 K, with the film strained to the substrate. Indices are on the axes of each space group's standard setting. Each crystal was relaxed beforehand in r²SCAN+rVV10 in VASP. The learned potential PET-MAD ranked its faces and endings, and with D3 chose the arrangement, and but for magnetic metals and some other magnets set the film's thinning and inner displacements and each slab's far face, which DFT holds as they are. r²SCAN+rVV10 in our DFT code (PAW, 480 eV, dipole correction) relaxed up to 6 Å on each side of the interface, and the same atoms of each slab alone, for up to three pairs of endings. The values are those of the pair with the highest work of separation less the cost of its two cuts, which is the potential's less what the bare slabs gain in DFT. Band edges are those of the unstrained bulk crystals in HSE06, plus any spin–orbit shift from r²SCAN in VASP, lined up by the atoms' potentials in each slab's middle, and followed to the interface along any field there.", "check_against_measurements": {"summary": "The barriers were compared with published measurements on 249 pairs, whatever face was measured and with a pair's two barriers related by its measured gap, and were 0.45 eV off for electrons and 0.53 for holes (root mean square), with the largest misses on wide gaps. Their differences between two substrates under one metal beat predicting none, though for electrons only narrowly without the gaps of over 5 eV, but those between two metals on one substrate didn't: they were 0.44 eV off against 0.38, though 70% of those measured at 0.2 eV or more had the right sign. The works were compared with those of 62 pairs, mostly from liquid drops on ceramics or glass and then raised by 28% (the median by which the solid metals' calculated surface energies exceed their liquids' measured surface tensions), and were 0.76 J/m² too high on average, most of all on nitrides, SiC and diamond, and their differences were worse than predicting none (1.04 against 0.54 J/m²). The dipole is unchecked. Where two metals' barriers were calculated to differ by 0.65 eV or more, the measured difference was typically a third of that, so a ranking of metals is the calculation's, and may not hold in real contacts. The 25 electron barriers that were calculated at 0.6 eV or less, with 1.5 eV or more for holes, were 0.5 eV too low on average. About a fifth of the library was added after this comparison: most of its magnets, ordered alloys and semimetals, every crystal of over 24 atoms, and those with Pr, Nd or a noble gas. Eleven electron barriers with those metals, seven of them Cr's, were then 0.77 eV off, or 0.43 without Cr on BN, which was 2.2 eV too low. Three more were stopped unfinished.", "properties": {"electron barrier": {"bar": "missed, with an error in a change of substrate of 0.63 eV, against a bar of 0.40 and 1.31 for predicting no change", "least_change_taken_as_resolved": "0.65 eV"}, "hole barrier": {"bar": "missed, with an error in a change of substrate of 0.80 eV, against a bar of 0.40 and 1.71 for predicting no change", "least_change_taken_as_resolved": "0.8 eV"}}, "failed": {"a barrier's change between two metals on one substrate": "an error of 0.44 eV, against a bar of 0.40 and 0.38 for predicting no change", "work of separation": "an error in a change of 1.04 J/m², against a bar of 0.45 and 0.54 for predicting no change"}}, "known_limit": "Against measurements of liquid metals on crystals with a gap, this method's works of separation did worse than predicting no change. They are those of ideal, clean faces, and can be many times the measured ones, above all on diamond, SiC and nitrides. Our DFT code often warns that a k-mesh, which is shifted off Γ, lacks the crystal's symmetry. For 107 bulk crystals with that warning, the HSE06 gaps were within 0.1 eV of VASP's. Its effect on the slabs is untested.", "warnings": ["InGaZnO₄ is a small ordered cell, which stands for a crystal whose mixed atoms are usually disordered. Its gap and band edges may differ from a random one's by a few tenths of an eV.", "Nothing tests how far the two crystals would react in time, or whether this interface could be grown. Other faces, endings or oxygen contents can give very different values."], "caution": "Some of these results are doubtful; see the notes after them.", "substrate": {"formula": "InGaZnO4", "space_group": "R3m", "lattice_lengths_A": [3.31, 3.31, 25.721], "face": "(11-20)", "cells_in_the_ending": 1, "outer_planes_before_relaxing": "InGaZnO₄, InGaZnO₄ at 1.7 Å", "on_the_relaxed_bare_face": "each element's outermost atom lies at a depth of 0.0 Å for O, 0.3 Å for In, 0.3 Å for Ga and 0.4 Å for Zn", "hse06_gap_eV": 2.99, "r2scan_rvv10_gap_without_spin_orbit_coupling_eV": 1.71, "spin_orbit_coupling_included": true, "bare_ionisation_energy_eV": 7.15, "bare_electron_affinity_eV": 4.16}, "film": {"formula": "Na", "space_group": "Im-3m", "lattice_lengths_A": [4.183, 4.183, 4.183], "face": "(110)", "cells_in_the_ending": 1, "outer_planes_before_relaxing": "Na, Na at 3.0 Å", "note": "The lattice lengths are the unstrained crystal's, and the bare levels the strained film's.", "bare_work_function_eV": 2.89}, "fit": "12 cells of Na(110) on 3 of InGaZnO₄(11-20), with [1-10] along [4-40-1], in 147.5 Å² and 279 atoms; the film is strained by +2.3% and −2.9% in the plane and −0.1% along its normal", "values": {"electron_barrier_eV": -0.3, "hole_barrier_eV": 3.29, "work_of_separation_J_per_m2": 1.52, "shortest_distance_across_A": 2.2, "interface_dipole_eV": -0.96}, "standard_errors": {"electron_barrier_eV": 0.3, "hole_barrier_eV": 0.3, "interface_dipole_eV": 0.3}, "definitions": {"electron_barrier_eV": "The substrate's conduction edge less the Fermi level.", "hole_barrier_eV": "The Fermi level less the substrate's valence edge.", "work_of_separation_J_per_m2": "The energy to part the interface into two relaxed slabs, with the film still strained.", "shortest_distance_across_A": "The shortest distance between an atom of the substrate and one of the film.", "interface_dipole_eV": "How far joining raises the film's levels against the substrate's, from where a common vacuum level puts them.", "standard_errors": "Rough allowances for tied endings, a field in a slab, charge in r²SCAN's bands or a semimetal's gap on the k-mesh. They aren't statistical, and leave out the method's own error."}, "search": ["the learned potential PET-MAD, with D3's dispersion, relaxed 32 placings, and has a work of separation of 1.65 J/m² for this one", "InGaZnO₄ ends, before relaxing and in one cell of its face, in InGaZnO₄, InGaZnO₄ at 1.7 Å"], "other_endings": [], "bonding": "shortest distance across 2.20 Å (Na–O, the film's atom first); contacts within 1.17 times their covalent radii and 0.7 Å of both atoms' shortest: Na–O 13.6 per nm² at 2.20–2.60 Å, Na–Zn 2.7 per nm² at 2.82–2.94 Å, Na–In 1.4 per nm² at 2.97–3.17 Å", "structure": {"cell_A": [[7.644, 8.574, 0.0], [-9.555, 8.574, 0.0], [0.0, 0.0, 40.96]], "symbols": "Zn In Ga O O O O Zn In Ga O O O O Zn In Ga O O O O Zn In Ga O O O O Zn In Ga O O O O Zn In Ga O O O O Zn In Ga O O O O Zn In Ga O O O O Zn In Ga O O O O Zn In Ga O O O O Zn In Ga O O O O Zn In Ga O O O O Zn In Ga O O O O Zn In Ga O O O O Zn In Ga O O O O Zn In Ga O O O O Zn In Ga O O O O Zn In Ga O O O O Zn In Ga O O O O Zn In Ga O O O O Zn In Ga O O O O Zn In Ga O O O O Zn In Ga O O O O Zn In Ga O O O O Zn In Ga O O O O Zn In Ga O O O O Zn In Ga O O O O Zn In Ga O O O O Zn In Ga O O O O Zn In Ga O O O O Zn In Ga O O O O Zn In Ga O O O O Zn In Ga O O O O Na Na Na Na Na Na Na Na Na Na Na Na Na Na Na Na Na Na Na Na Na Na Na Na Na Na Na Na Na Na Na Na Na Na Na Na Na Na Na Na Na Na Na Na Na Na Na Na", "substrate_atoms": 231, "positions_from_the_learned_potential_A": [[2.28, 8.85, 7.03], [-1.89, 12.01, 6.92], [-0.19, 14.59, 6.93], [-2.04, 14.31, 6.8], [-7.63, 7.83, 6.69], [0.07, 12.75, 6.66], [2.22, 10.71, 6.77], [-0.9, 8.57, 8.31], [0.98, 11.62, 8.33], [-4.81, 6.09, 8.41], [-6.7, 6.1, 8.48], [-4.71, 8.07, 8.3], [-2.94, 12.71, 8.64], [-0.91, 10.57, 8.33], [1.93, 8.55, 10.08], [-1.91, 11.54, 10.09], [-0.01, 14.63, 10.09], [-1.91, 14.75, 10.07], [-7.6, 8.07, 10.02], [-0.03, 12.67, 10.05], [1.89, 10.51, 10.06], [-0.96, 8.58, 11.72], [0.96, 11.61, 11.72], [-4.78, 6.06, 11.72], [-6.69, 6.07, 11.72], [-4.78, 8.02, 11.72], [-2.87, 12.68, 11.72], [-0.96, 10.55, 11.72], [1.91, 8.58, 13.37], [-1.91, 11.61, 13.37], [0.0, 14.63, 13.37], [-1.91, 14.65, 13.37], [-7.64, 8.02, 13.37], [0.0, 12.68, 13.37], [1.91, 10.55, 13.37], [-0.96, 8.58, 15.03], [0.96, 11.61, 15.03], [-4.78, 6.06, 15.03], [-6.69, 6.07, 15.03], [-4.78, 8.02, 15.03], [-2.87, 12.68, 15.03], [-0.96, 10.55, 15.03], [1.91, 8.58, 16.68], [-1.91, 11.61, 16.68], [-0.0, 14.63, 16.68], [-1.91, 14.65, 16.68], [-7.64, 8.02, 16.68], [-0.0, 12.68, 16.68], [1.91, 10.55, 16.68], [-0.96, 8.58, 18.34], [0.96, 11.61, 18.34], [-4.78, 6.06, 18.34], [-6.69, 6.07, 18.34], [-4.78, 8.02, 18.34], [-2.87, 12.68, 18.34], [-0.96, 10.55, 18.34], [1.94, 8.58, 19.89], [-1.91, 11.65, 19.96], [0.06, 14.62, 20.03], [-1.83, 14.64, 19.96], [-7.57, 8.04, 20.05], [0.06, 12.67, 20.04], [1.96, 10.53, 19.98], [-0.87, 8.62, 21.52], [1.02, 11.53, 21.59], [-4.76, 6.05, 21.67], [-6.69, 6.04, 21.75], [-4.78, 8.06, 21.58], [-2.76, 12.72, 21.69], [-0.9, 10.58, 21.62], [2.32, 8.64, 22.82], [-1.86, 11.63, 23.33], [0.08, 15.04, 23.4], [-1.78, 14.93, 23.2], [-7.52, 8.37, 23.4], [0.84, 14.24, 24.81], [1.76, 10.45, 23.34], [-3.46, 8.85, 7.03], [1.93, 3.44, 6.92], [3.63, 6.02, 6.93], [1.78, 5.73, 6.8], [3.84, 7.83, 6.69], [-5.67, 12.75, 6.66], [-3.51, 10.71, 6.77], [-6.64, 8.57, 8.31], [-4.75, 11.62, 8.33], [-2.9, 14.66, 8.41], [4.77, 6.1, 8.48], [6.76, 8.07, 8.3], [0.88, 4.14, 8.64], [-6.64, 10.57, 8.33], [-3.8, 8.55, 10.08], [1.91, 2.96, 10.09], [3.82, 6.05, 10.09], [1.92, 6.18, 10.07], [3.87, 8.07, 10.02], [-5.77, 12.67, 10.05], [-3.84, 10.51, 10.06], [-6.69, 8.58, 11.72], [-4.78, 11.61, 11.72], [-2.87, 14.63, 11.72], [4.78, 6.07, 11.72], [6.69, 8.02, 11.72], [0.96, 4.11, 11.72], [-6.69, 10.55, 11.72], [-3.82, 8.58, 13.37], [1.91, 3.03, 13.37], [3.82, 6.06, 13.37], [1.91, 6.07, 13.37], [3.82, 8.02, 13.37], [-5.73, 12.68, 13.37], [-3.82, 10.55, 13.37], [-6.69, 8.58, 15.03], [-4.78, 11.61, 15.03], [-2.87, 14.63, 15.03], [4.78, 6.07, 15.03], [6.69, 8.02, 15.03], [0.96, 4.11, 15.03], [-6.69, 10.55, 15.03], [-3.82, 8.58, 16.68], [1.91, 3.03, 16.68], [3.82, 6.06, 16.68], [1.91, 6.07, 16.68], [3.82, 8.02, 16.68], [-5.73, 12.68, 16.68], [-3.82, 10.55, 16.68], [-6.69, 8.58, 18.34], [-4.78, 11.61, 18.34], [-2.87, 14.63, 18.34], [4.78, 6.07, 18.34], [6.69, 8.02, 18.34], [0.96, 4.11, 18.34], [-6.69, 10.55, 18.34], [-3.82, 8.66, 19.9], [1.97, 3.1, 20.0], [3.83, 6.05, 19.95], [1.92, 6.03, 19.99], [3.81, 8.04, 20.0], [-5.69, 12.68, 20.07], [-3.81, 10.61, 20.09], [-6.61, 8.76, 21.57], [-4.71, 11.77, 21.83], [-2.75, 14.67, 21.61], [4.89, 6.11, 21.5], [6.71, 8.1, 21.45], [0.88, 4.07, 21.69], [-6.61, 10.72, 21.83], [-3.45, 8.65, 22.82], [1.74, 3.15, 23.46], [3.91, 6.14, 23.11], [2.07, 6.1, 23.15], [4.05, 8.02, 23.35], [-4.9, 13.21, 23.8], [-3.81, 10.47, 23.38], [-9.19, 8.85, 7.03], [-3.8, 3.44, 6.92], [-2.1, 6.02, 6.93], [-3.95, 5.73, 6.8], [-1.9, 7.83, 6.69], [-1.84, 4.18, 6.66], [0.31, 2.14, 6.77], [4.83, 8.57, 8.31], [-0.93, 3.05, 8.33], [0.92, 6.09, 8.41], [-0.96, 6.1, 8.48], [1.03, 8.07, 8.3], [2.79, 12.71, 8.64], [4.82, 10.57, 8.33], [-1.89, 17.13, 10.08], [3.82, 11.54, 10.09], [-1.92, 6.05, 10.09], [-3.82, 6.18, 10.07], [-1.86, 8.07, 10.02], [-1.95, 4.1, 10.05], [-0.02, 1.94, 10.06], [4.78, 8.58, 11.72], [-0.96, 3.03, 11.72], [0.96, 6.06, 11.72], [-0.96, 6.07, 11.72], [0.96, 8.02, 11.72], [2.87, 12.68, 11.72], [4.78, 10.55, 11.72], [-0.0, 0.01, 13.37], [3.82, 11.61, 13.37], [-1.91, 6.06, 13.37], [-3.82, 6.07, 13.37], [-1.91, 8.02, 13.37], [-1.91, 4.11, 13.37], [0.0, 1.97, 13.37], [4.78, 8.58, 15.03], [-0.96, 3.03, 15.03], [0.96, 6.06, 15.03], [-0.96, 6.07, 15.03], [0.96, 8.02, 15.03], [2.87, 12.68, 15.03], [4.78, 10.55, 15.03], [-0.0, 0.01, 16.68], [3.82, 11.61, 16.68], [-1.91, 6.06, 16.68], [-3.82, 6.07, 16.68], [-1.91, 8.02, 16.68], [-1.91, 4.11, 16.68], [0.0, 1.97, 16.68], [4.78, 8.58, 18.34], [-0.96, 3.03, 18.34], [0.96, 6.06, 18.34], [-0.96, 6.07, 18.34], [0.96, 8.02, 18.34], [2.87, 12.68, 18.34], [4.78, 10.55, 18.34], [-9.45, 8.59, 19.83], [3.84, 11.67, 19.98], [-1.92, 6.04, 19.98], [-3.83, 6.0, 20.01], [-1.93, 8.03, 20.0], [-1.87, 4.08, 20.04], [0.1, 1.97, 19.96], [4.85, 8.61, 21.55], [-0.92, 2.87, 21.57], [0.99, 6.02, 21.63], [-0.93, 6.06, 21.63], [0.99, 8.03, 21.59], [2.84, 12.65, 21.72], [4.76, 10.59, 21.67], [-9.35, 8.7, 22.82], [3.75, 11.55, 23.42], [-1.79, 6.29, 23.25], [-3.64, 6.24, 23.15], [-1.66, 8.2, 23.38], [-1.1, 5.54, 24.71], [-0.22, 1.95, 23.37], [2.47, 6.19, 34.3], [4.07, 4.76, 31.35], [2.79, 6.39, 28.41], [-5.85, 12.64, 25.72], [2.79, 9.76, 34.3], [4.38, 8.33, 31.35], [2.57, 9.99, 28.28], [4.27, 8.78, 25.43], [-1.35, 1.9, 34.3], [0.24, 0.47, 31.35], [-1.56, 1.9, 28.44], [-8.85, 9.36, 25.45], [-1.03, 5.48, 34.3], [0.56, 4.04, 31.35], [-0.67, 5.34, 28.44], [1.0, 6.0, 25.1], [-0.71, 9.05, 34.3], [0.88, 7.62, 31.35], [-0.66, 9.01, 28.42], [0.03, 9.27, 24.35], [-0.39, 12.62, 34.3], [1.2, 11.19, 31.35], [-0.55, 12.45, 28.5], [0.84, 12.06, 25.05], [-4.53, 4.76, 34.3], [-2.94, 3.33, 31.35], [-4.33, 4.82, 28.52], [-1.23, 3.38, 24.99], [-4.21, 8.33, 34.3], [-2.62, 6.9, 31.35], [-4.39, 8.45, 28.33], [-2.03, 7.2, 25.89], [-3.9, 11.91, 34.3], [-2.3, 10.47, 31.35], [-4.0, 12.11, 28.65], [-3.08, 10.5, 25.75], [5.98, 6.9, 34.3], [-1.99, 14.05, 31.35], [-3.1, 15.65, 28.27], [-3.0, 14.1, 24.86], [-7.72, 7.62, 34.3], [-6.13, 6.19, 31.35], [-7.2, 6.68, 26.83], [-4.64, 5.71, 25.01], [2.16, 2.62, 34.3], [-5.81, 9.76, 31.35], [-7.48, 10.76, 28.4], [-5.78, 9.56, 24.22]], "relaxed_positions_A": [[2.28, 8.85, 7.03], [-1.89, 12.01, 6.92], [-0.19, 14.59, 6.93], [-2.04, 14.31, 6.8], [-7.63, 7.83, 6.69], [0.07, 12.75, 6.66], [2.22, 10.71, 6.77], [-0.9, 8.57, 8.31], [0.98, 11.62, 8.33], [-4.81, 6.09, 8.41], [-6.7, 6.1, 8.48], [-4.71, 8.07, 8.3], [-2.94, 12.71, 8.64], [-0.91, 10.57, 8.33], [1.93, 8.55, 10.08], [-1.91, 11.54, 10.09], [-0.01, 14.63, 10.09], [-1.91, 14.75, 10.07], [-7.6, 8.07, 10.02], [-0.03, 12.67, 10.05], [1.89, 10.51, 10.06], [-0.96, 8.58, 11.72], [0.96, 11.61, 11.72], [-4.78, 6.06, 11.72], [-6.69, 6.07, 11.72], [-4.78, 8.02, 11.72], [-2.87, 12.68, 11.72], [-0.96, 10.55, 11.72], [1.91, 8.58, 13.37], [-1.91, 11.61, 13.37], [0.0, 14.63, 13.37], [-1.91, 14.65, 13.37], [-7.64, 8.02, 13.37], [0.0, 12.68, 13.37], [1.91, 10.55, 13.37], [-0.96, 8.58, 15.03], [0.96, 11.61, 15.03], [-4.78, 6.06, 15.03], [-6.69, 6.07, 15.03], [-4.78, 8.02, 15.03], [-2.87, 12.68, 15.03], [-0.96, 10.55, 15.03], [1.91, 8.58, 16.68], [-1.91, 11.61, 16.68], [0.0, 14.63, 16.68], [-1.91, 14.65, 16.68], [-7.64, 8.02, 16.68], [0.0, 12.68, 16.68], [1.91, 10.55, 16.68], [-0.96, 8.58, 18.34], [0.96, 11.61, 18.34], [-4.78, 6.06, 18.34], [-6.69, 6.07, 18.34], [-4.78, 8.02, 18.34], [-2.87, 12.68, 18.34], [-0.96, 10.55, 18.34], [1.94, 8.6, 19.9], [-1.92, 11.65, 19.98], [0.05, 14.62, 20.03], [-1.85, 14.63, 19.95], [-7.58, 8.03, 20.03], [0.04, 12.67, 20.02], [1.95, 10.55, 19.97], [-0.86, 8.64, 21.52], [1.0, 11.53, 21.6], [-4.76, 6.05, 21.67], [-6.7, 6.03, 21.73], [-4.81, 8.06, 21.56], [-2.77, 12.71, 21.7], [-0.92, 10.59, 21.61], [2.27, 8.6, 22.9], [-1.89, 11.58, 23.34], [0.08, 15.04, 23.38], [-1.79, 14.95, 23.19], [-7.52, 8.36, 23.36], [0.86, 14.26, 24.77], [1.74, 10.45, 23.32], [-3.46, 8.85, 7.03], [1.93, 3.44, 6.92], [3.63, 6.02, 6.93], [1.78, 5.73, 6.8], [3.84, 7.83, 6.69], [-5.67, 12.75, 6.66], [-3.51, 10.71, 6.77], [-6.64, 8.57, 8.31], [-4.75, 11.62, 8.33], [-2.9, 14.66, 8.41], [4.77, 6.1, 8.48], [6.76, 8.07, 8.3], [0.88, 4.14, 8.64], [-6.64, 10.57, 8.33], [-3.8, 8.55, 10.08], [1.91, 2.96, 10.09], [3.82, 6.05, 10.09], [1.92, 6.18, 10.07], [3.87, 8.07, 10.02], [-5.77, 12.67, 10.05], [-3.84, 10.51, 10.06], [-6.69, 8.58, 11.72], [-4.78, 11.61, 11.72], [-2.87, 14.63, 11.72], [4.78, 6.07, 11.72], [6.69, 8.02, 11.72], [0.96, 4.11, 11.72], [-6.69, 10.55, 11.72], [-3.82, 8.58, 13.37], [1.91, 3.03, 13.37], [3.82, 6.06, 13.37], [1.91, 6.07, 13.37], [3.82, 8.02, 13.37], [-5.73, 12.68, 13.37], [-3.82, 10.55, 13.37], [-6.69, 8.58, 15.03], [-4.78, 11.61, 15.03], [-2.87, 14.63, 15.03], [4.78, 6.07, 15.03], [6.69, 8.02, 15.03], [0.96, 4.11, 15.03], [-6.69, 10.55, 15.03], [-3.82, 8.58, 16.68], [1.91, 3.03, 16.68], [3.82, 6.06, 16.68], [1.91, 6.07, 16.68], [3.82, 8.02, 16.68], [-5.73, 12.68, 16.68], [-3.82, 10.55, 16.68], [-6.69, 8.58, 18.34], [-4.78, 11.61, 18.34], [-2.87, 14.63, 18.34], [4.78, 6.07, 18.34], [6.69, 8.02, 18.34], [0.96, 4.11, 18.34], [-6.69, 10.55, 18.34], [-3.83, 8.67, 19.91], [1.96, 3.09, 20.02], [3.83, 6.05, 19.95], [1.92, 6.02, 19.98], [3.8, 8.03, 19.98], [-5.7, 12.69, 20.06], [-3.83, 10.62, 20.07], [-6.63, 8.78, 21.57], [-4.73, 11.78, 21.86], [-2.76, 14.66, 21.62], [4.88, 6.13, 21.5], [6.71, 8.09, 21.46], [0.87, 4.06, 21.69], [-6.63, 10.73, 21.81], [-3.48, 8.61, 22.84], [1.73, 3.12, 23.47], [3.92, 6.15, 23.13], [2.07, 6.11, 23.15], [4.05, 8.02, 23.35], [-4.89, 13.19, 23.75], [-3.83, 10.43, 23.37], [-9.19, 8.85, 7.03], [-3.8, 3.44, 6.92], [-2.1, 6.02, 6.93], [-3.95, 5.73, 6.8], [-1.9, 7.83, 6.69], [-1.84, 4.18, 6.66], [0.31, 2.14, 6.77], [4.83, 8.57, 8.31], [-0.93, 3.05, 8.33], [0.92, 6.09, 8.41], [-0.96, 6.1, 8.48], [1.03, 8.07, 8.3], [2.79, 12.71, 8.64], [4.82, 10.57, 8.33], [-1.89, 17.13, 10.08], [3.82, 11.54, 10.09], [-1.92, 6.05, 10.09], [-3.82, 6.18, 10.07], [-1.86, 8.07, 10.02], [-1.95, 4.1, 10.05], [-0.02, 1.94, 10.06], [4.78, 8.58, 11.72], [-0.96, 3.03, 11.72], [0.96, 6.06, 11.72], [-0.96, 6.07, 11.72], [0.96, 8.02, 11.72], [2.87, 12.68, 11.72], [4.78, 10.55, 11.72], [0.0, 0.01, 13.37], [3.82, 11.61, 13.37], [-1.91, 6.06, 13.37], [-3.82, 6.07, 13.37], [-1.91, 8.02, 13.37], [-1.91, 4.11, 13.37], [0.0, 1.97, 13.37], [4.78, 8.58, 15.03], [-0.96, 3.03, 15.03], [0.96, 6.06, 15.03], [-0.96, 6.07, 15.03], [0.96, 8.02, 15.03], [2.87, 12.68, 15.03], [4.78, 10.55, 15.03], [0.0, 0.01, 16.68], [3.82, 11.61, 16.68], [-1.91, 6.06, 16.68], [-3.82, 6.07, 16.68], [-1.91, 8.02, 16.68], [-1.91, 4.11, 16.68], [0.0, 1.97, 16.68], [4.78, 8.58, 18.34], [-0.96, 3.03, 18.34], [0.96, 6.06, 18.34], [-0.96, 6.07, 18.34], [0.96, 8.02, 18.34], [2.87, 12.68, 18.34], [4.78, 10.55, 18.34], [-9.46, 8.59, 19.85], [3.83, 11.66, 19.99], [-1.92, 6.04, 19.99], [-3.83, 6.01, 20.0], [-1.94, 8.02, 20.0], [-1.88, 4.08, 20.04], [0.08, 1.97, 19.97], [4.85, 8.61, 21.56], [-0.94, 2.87, 21.6], [0.98, 6.01, 21.64], [-0.93, 6.05, 21.63], [0.99, 8.03, 21.58], [2.84, 12.66, 21.74], [4.74, 10.57, 21.66], [-9.41, 8.64, 22.93], [3.73, 11.51, 23.44], [-1.78, 6.35, 23.27], [-3.63, 6.3, 23.13], [-1.65, 8.23, 23.34], [-1.08, 5.58, 24.71], [-0.22, 1.94, 23.39], [2.51, 6.19, 34.42], [4.1, 4.75, 31.47], [2.86, 6.39, 28.41], [-5.81, 12.59, 25.69], [2.83, 9.76, 34.42], [4.42, 8.32, 31.47], [2.49, 9.97, 28.16], [4.5, 8.74, 25.42], [-1.31, 1.9, 34.42], [0.28, 0.47, 31.47], [-1.58, 1.86, 28.48], [-8.85, 9.53, 25.55], [-0.99, 5.47, 34.42], [0.6, 4.04, 31.47], [-0.58, 5.24, 28.56], [1.05, 5.91, 25.16], [-0.67, 9.04, 34.42], [0.92, 7.61, 31.47], [-0.76, 9.01, 28.54], [-0.01, 9.28, 24.5], [-0.36, 12.62, 34.42], [1.24, 11.18, 31.47], [-0.46, 12.46, 28.54], [0.82, 12.09, 25.12], [-4.5, 4.76, 34.42], [-2.9, 3.32, 31.47], [-4.3, 4.8, 28.53], [-1.28, 3.42, 25.07], [-4.18, 8.33, 34.42], [-2.59, 6.9, 31.47], [-4.53, 8.44, 28.35], [-1.94, 7.04, 26.14], [-3.86, 11.9, 34.42], [-2.27, 10.47, 31.47], [-3.96, 12.09, 28.67], [-3.12, 10.36, 25.75], [6.01, 6.9, 34.42], [-1.95, 14.04, 31.47], [-3.0, 15.61, 28.27], [-2.97, 14.08, 24.9], [-7.68, 7.61, 34.42], [-6.09, 6.18, 31.47], [-7.22, 6.68, 26.72], [-4.6, 5.74, 25.04], [2.19, 2.61, 34.42], [-5.77, 9.75, 31.47], [-7.49, 10.93, 28.44], [-5.81, 9.5, 24.3]], "largest_force_eV_per_A": 0.051}, "notes_on_the_results": {"warnings": ["The Fermi level has reached r²SCAN's own conduction band, whose carriers hold it back, so the barriers are less sure. The edges are read just behind the relaxed atoms.", "A negative barrier's size isn't reliable, since the edges were corrected after the charge had settled, and the k-mesh misses the band's extremum. It means that there is little or no barrier, and that the other is about the gap.", "The joined cell has rearranged, moving an atom of O in InGaZnO₄ by 2.3 Å and an atom of Na in Na by 2.2 Å, and another search could end elsewhere.", "The crystals have begun to react or mix, and the values include that. These atoms have lost at least half of their shortest bonds to their own crystal, and are bonded to the other: 2 O of InGaZnO₄ (from In to Na)."]}, "run_times": ["structure search with the learned potential PET-MAD and D3 (279 atoms): 1,030 s on 16 vCPUs (AMD EPYC).", "r²SCAN+rVV10 potentials and edges of a bulk crystal in our DFT code (7 atoms): 7 s on 16 vCPUs (AMD EPYC).", "HSE06 band edges of a bulk crystal in our DFT code (7 atoms): 10 s on 16 vCPUs (AMD EPYC).", "r²SCAN+rVV10 relaxation of a slab in our DFT code, 3 runs (48 to 279 atoms): 23 to 1,233 s each on 16 vCPUs (AMD EPYC, Intel Xeon).", "r²SCAN+rVV10 single point of a slab in our DFT code (279 atoms): 288 s on 60 vCPUs (Intel Xeon).", "r²SCAN+rVV10 single point of a slab in our DFT code, 2 runs (48 to 231 atoms): 47 to 415 s each on 16 vCPUs (Intel Xeon)."]}